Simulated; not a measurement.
{"property": "nucleation of a metal on a surface: a small cluster, flat against heaped", "metal": "Rh", "atoms": 4, "substrate": "W(110)", "series": ["Rh clusters on W(110), by the number of atoms", "Clusters of 4 atoms on W(110), by the metal", "Clusters of 4 Rh atoms, by the substrate"], "slab": "The slab was cut from the bulk crystal, and its lowest 48 atoms are held. Its cell has 96 atoms.", "method": "Plane-wave PAW DFT, with a dipole correction, a 3×3 k-mesh and 0.15 eV of Gaussian smearing, from which the energies are extrapolated to none. r²SCAN+rVV10 (cutoff 450 eV) chose the structures. RPBE (420 eV) and PBEsol (420 eV) relaxed those again wherever they give a value, with no wider search. Each of these has its own lattice constant. In the DFT code each final energy had a search for lower electronic states with collinear spins, which doesn't try every magnetic order. There is no spin–orbit, zero-point or thermal term, and no vibrations were calculated. The free atom is in each method's lowest state, which needn't be the real atom's.", "search": "The learned potentials PET-MAD-S v1.6.0 and PET-OMat-S v1.0.0 (with D3) relaxed 200 random, grown and altered starts, and any that split or came within 4.3 Å of its periodic image was dropped. r²SCAN+rVV10 at 450 eV on a 2×2 k-mesh shifted off Γ began to relax 9 of their low structures, and went on with 3, of which 1 had the full settings. A potential also chose some of the relaxations' steps, but every structure here ends on DFT's own forces (at most 0.06 eV/Å, or 0.08 in the other relaxed methods).", "definitions": "A cluster is heaped if an atom sits on top of others, or stands over 1.2 Å above one and clearly further from the slab, so an upright one counts. Any other is called flat, and can be tilted, puckered or even three-dimensional. Either may be a saddle. One under which a bond of the slab has parted counts apart, as reacted. Reactions, alloying and defects weren't searched for. But for their difference, the energies are of the lower of flat and heaped, and a positive binding is a gain.", "known_errors": "This method missed our own marks against measurements. In r²SCAN+rVV10, dimers' binding on metals had a median error of 47% (0.09 eV; always guessing the measured median gives 34%), too strong in 6 of 14, with the right sign in 10 of 11 changes over 0.1 eV. Lone atoms' binding, nearly all on metals, had a median error of 26% (0.53 eV; always guessing the measured median gives 15%), too strong in 21 of 26, with the right sign in 48 of 62 changes over 0.1 eV. Whether the flat cluster of six is the lower gave the observed wetting in 50 of 59 pairs, and wrongly said 'wets' in 9 and 'does not wet' in 0, while guessing that metals alone are wetted gets 50. No nitride, silica or passivated face was among these. A search of twice the effort from another seed, on 25 random pairs of this sort, ended over 0.1 eV lower for 8 of 129 structures and as much higher for 1 (by at most 1.2 eV, or 11% of that one's binding against free atoms). It found 6 forms that the first hadn't, and missed 3. With a denser mesh (and a metal one layer thicker) or a wider sheet, the binding per atom of 12 clusters of four against free atoms moved by at most 0.09 eV (2%). Heaped less flat moved by at most 0.11 eV (10% of its mean size), but for one case whose new search missed the lowest heap, by 2.0 eV.", "energies_eV": {"binding per atom, against lone adatoms": {"r²SCAN+rVV10": 0.15, "RPBE": 0.08, "PBEsol": 0.17}, "binding of the last atom, against a lone adatom": {"r²SCAN+rVV10": 0.31, "RPBE": 0.21, "PBEsol": 0.32}, "energy per atom over the bulk metal": {"r²SCAN+rVV10": -0.68, "RPBE": -0.85, "PBEsol": -0.58}, "binding per atom, against free atoms": {"r²SCAN+rVV10": 6.47, "RPBE": 5.84, "PBEsol": 7.25}, "binding against two clusters, of 2 and 2 atoms": {"r²SCAN+rVV10": 0.51, "RPBE": 0.37, "PBEsol": 0.51}}, "agreement_on_the_sign": {"binding per atom, against lone adatoms": "all 3 methods agree"}, "forms_not_found": {"heaped": "Of the heaped structures that r²SCAN+rVV10 followed, 2 became flat."}, "structures_in_r²SCAN+rVV10": {"surface_cell_ang": [[10.95, -7.74], [7.3, 10.33]], "flat": {"shape": "a line", "raised_atoms": 0, "distances_between_neighbours_ang": [2.79, 2.81, 2.81], "each_atom's_nearest_in_the_slab_ang": ["W 2.44, W 2.50, W 2.78", "W 2.47, W 2.48, W 2.81", "W 2.47, W 2.48, W 2.81", "W 2.44, W 2.50, W 2.77"], "heights_over_the_clean_slab's_highest_atom_but_H_ang": [1.87, 1.87, 1.87, 1.87], "largest_move_of_a_slab_atom_but_H_ang": 0.15, "bader_charge_e": -2.49, "atoms'_Hirshfeld_moments_muB": [0.0, 0.0, 0.0, 0.0], "moment_of_the_cell_muB": 0.0, "work_function_eV": 4.47, "binding_within_the_cluster_lifted_off_and_frozen_eV": 4.34, "binding_of_that_frozen_cluster_to_the_slab_eV": 21.53, "distance_to_its_periodic_image_ang": 8.2, "atoms_from_its_middle_ang": ["Rh 4.21 0.02 0.00", "Rh 1.40 -0.02 0.00", "Rh -1.39 0.02 0.00", "Rh -4.21 -0.02 0.00"], "nearest_slab_atoms_ang": ["W -5.08 -1.36 -1.84", "W 5.09 1.36 -1.84", "W -0.35 1.36 -1.80", "W 0.35 -1.36 -1.80", "W -2.37 -1.36 -1.81", "W 2.38 1.36 -1.81", "W 3.11 -1.34 -1.79", "W -3.10 1.34 -1.79", "W -5.86 1.29 -1.80", "W 5.87 -1.29 -1.80"]}}, "lone_adatom": {"binding_against_the_free_atom_eV": {"r²SCAN+rVV10": 6.32, "RPBE": 5.75, "PBEsol": 7.09}, "in_r²SCAN+rVV10": {"each_atom's_nearest_in_the_slab_ang": ["W 2.45, W 2.45"], "heights_over_the_clean_slab's_highest_atom_but_H_ang": [1.85], "largest_move_of_a_slab_atom_but_H_ang": 0.07, "bader_charge_e": -0.66, "atoms'_Hirshfeld_moments_muB": [0.0], "moment_of_the_cell_muB": 0.0, "work_function_eV": 4.76}}, "free_atom's_unpaired_electrons": {"r²SCAN+rVV10": 3.0, "RPBE": 3.0, "PBEsol": 3.0}, "bulk_metal_cohesive_energy_eV": {"r²SCAN+rVV10": 5.79, "RPBE": 4.99, "PBEsol": 6.68}, "clean_slab_in_r²SCAN+rVV10": {"work_function_eV": 4.98}, "other_runs": "Those of the lone adatom, the clean slab and the other references are in this pair's record of two atoms, and each smaller cluster's in its own.", "run_times": ["search for a cluster's structures on the learned potential PET-MAD-S v1.6.0 (100 atoms): 551 s on 8 vCPUs (AMD EPYC).", "search for a cluster's structures on the learned potential PET-OMat-S v1.0.0 (100 atoms): 270 s on 8 vCPUs (AMD EPYC).", "r²SCAN+rVV10 points of a first look at a cluster (first steps chosen on PET-MAD-S v1.6.0, corrected to them), in the DFT code, 6 runs (100 atoms): 357 to 451 s each on 16 vCPUs (AMD EPYC).", "r²SCAN+rVV10 points of a first look at a cluster (first steps chosen on PET-OMat-S v1.0.0, corrected to them), in the DFT code, 3 runs (100 atoms): 324 to 419 s each on 16 vCPUs (AMD EPYC, Intel Xeon).", "r²SCAN+rVV10 points that relax a cluster (first steps chosen on PET-OMat-S v1.0.0, corrected to them), in the DFT code (100 atoms): 326 s on 8 vCPUs (AMD EPYC).", "r²SCAN+rVV10 points that relax a cluster (first steps chosen on PET-OMat-S v1.0.0, corrected to them), in the DFT code (100 atoms): 2,129 s on 16 vCPUs (AMD EPYC).", "r²SCAN+rVV10 points that relax a cluster (first steps chosen on PET-MAD-S v1.6.0, corrected to them), in the DFT code (100 atoms): 1,242 s on 16 vCPUs (AMD EPYC).", "r²SCAN+rVV10 points that relax a cluster, with the search for lower states (first steps chosen on PET-OMat-S v1.0.0, corrected to them), in the DFT code (100 atoms): 1,248 s on 32 vCPUs (Intel Xeon).", "RPBE points that relax a cluster, with the search for lower states (first steps chosen on PET-OMat-S v1.0.0, corrected to them), in the DFT code (100 atoms): 334 s on 32 vCPUs (AMD EPYC).", "PBEsol points that relax a cluster, with the search for lower states (first steps chosen on PET-OMat-S v1.0.0, corrected to them), in the DFT code (100 atoms): 219 s on 32 vCPUs (AMD EPYC).", "r²SCAN+rVV10 single points of a cluster lifted off its slab, with the search for lower states, in the DFT code (4 atoms): 1,273 s on 8 vCPUs (AMD EPYC)."]}